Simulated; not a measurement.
{"series": "added H, on bare β-Si₃N₄(10-10)", "what_changes": "the coverage", "about": "These values are gathered from the members' own records, and the series may have further members that aren't given here. A pair of members is compared in the methods that have both. The methods disagree on it if two put it in opposite orders, each by more than any stated margin, and it's otherwise too close to tell if one is within that margin. Signs are counted likewise. A percentage is null where the mean size is within the margin. Agreement between methods doesn't show that they're right.", "quantities": [{"quantity": "the mean energy of 1/2 H₂(g) → H(surface), in eV", "methods_and_checks": ["r²SCAN+rVV10, on the lowest structures that a search on learned potentials and DFT's relaxations found. A mean or a change counts from the starting surface. RPBE, rev-vdW-DF2 and HSE06 are single points on the r²SCAN+rVV10 structures and lattice, and of those only rev-vdW-DF2 has dispersion. The cell keeps the untreated lattice, so a modified layer can be strained. Energies have no zero-point, thermal or spin–orbit terms, and none is a barrier. These values haven't been checked against measurements."], "members": [{"member": "1.5 per nm², or 1/3 for each (1×1) cell of the unreconstructed face", "note": "The added atoms lie on the surface, and break none of its back bonds.", "r²SCAN+rVV10": -1.63, "RPBE": -1.44, "rev-vdW-DF2": -1.52, "HSE06": -1.65}, {"member": "3.0 per nm², or 2/3 for each (1×1) cell of the unreconstructed face", "note": "Back bonds broken in the cell: 2. Added atoms that lie beneath a neighbour, other than H on N, O or a halogen: 0. These changes count from a shifted, turned or mirrored copy of the starting surface, which is nearer to this structure.", "r²SCAN+rVV10": -1.68, "RPBE": -1.48, "rev-vdW-DF2": -1.56, "HSE06": -1.71}, {"member": "4.5 per nm², or 1 for each (1×1) cell of the unreconstructed face", "note": "Back bonds broken in the cell: 3. Added atoms that lie beneath a neighbour, other than H on N, O or a halogen: 0.", "r²SCAN+rVV10": -1.69, "RPBE": -1.5, "rev-vdW-DF2": -1.58, "HSE06": -1.72}, {"member": "6.0 per nm², or 4/3 for each (1×1) cell of the unreconstructed face", "note": "Back bonds broken in the cell: 3. Added atoms that lie beneath a neighbour, other than H on N, O or a halogen: 0.", "r²SCAN+rVV10": -1.64, "RPBE": -1.46, "rev-vdW-DF2": -1.53, "HSE06": -1.67}, {"member": "9.1 per nm², or 2 for each (1×1) cell of the unreconstructed face", "note": "Back bonds broken in the cell: 3. Added atoms that lie beneath a neighbour, other than H on N, O or a halogen: 0.", "r²SCAN+rVV10": -1.56, "RPBE": -1.39, "rev-vdW-DF2": -1.46, "HSE06": -1.59}, {"member": "13.6 per nm², or 3 for each (1×1) cell of the unreconstructed face", "note": "Back bonds broken in the cell: 6. Added atoms that lie beneath a neighbour, other than H on N, O or a halogen: 0. Atoms other than H, N, O, S and halogens that lie over 1.2 Å from the starting places that they best match: 2 Si (up to 1.8 Å; 1 lifted by over 1.5 Å, and at most 1.7). Formed, and still on the surface: 1 NH₃.", "r²SCAN+rVV10": -0.94, "RPBE": -0.83, "rev-vdW-DF2": -0.88, "HSE06": -0.96}], "agreement": {"margin": 0.03, "all methods": {"on_each_member's_sign": {"agree": 6, "disagree": 0}, "on_each_pair's_order": {"agree": 12, "disagree": 0, "too_close_to_tell": 3}}, "RPBE against r²SCAN+rVV10": {"on_each_member's_sign": {"agree": 6, "disagree": 0}, "on_each_pair's_order": {"agree": 12, "disagree": 0, "too_close_to_tell": 3}, "mean_difference": 0.173, "mean_absolute_difference_as_percent_of_the_mean_size": 11.4, "mean_absolute_difference_in_changes_between_members_as_percent_of_their_mean_size": 12.6}, "rev-vdW-DF2 against r²SCAN+rVV10": {"on_each_member's_sign": {"agree": 6, "disagree": 0}, "on_each_pair's_order": {"agree": 12, "disagree": 0, "too_close_to_tell": 3}, "mean_difference": 0.102, "mean_absolute_difference_as_percent_of_the_mean_size": 6.7, "mean_absolute_difference_in_changes_between_members_as_percent_of_their_mean_size": 8.0}, "HSE06 against r²SCAN+rVV10": {"on_each_member's_sign": {"agree": 6, "disagree": 0}, "on_each_pair's_order": {"agree": 13, "disagree": 0, "too_close_to_tell": 2}, "mean_difference": -0.0267, "mean_absolute_difference_as_percent_of_the_mean_size": 1.8, "mean_absolute_difference_in_changes_between_members_as_percent_of_their_mean_size": 1.9}}}, {"quantity": "the rise of the vacuum level over the slab's inside, in eV", "methods_and_checks": [{"for": ["1.5 per nm², or 1/3 for each (1×1) cell of the unreconstructed face"], "about": "r²SCAN+rVV10, on the lowest structures that a search on learned potentials and DFT's relaxations found. A mean or a change counts from the starting surface. RPBE, rev-vdW-DF2 and HSE06 are single points on the r²SCAN+rVV10 structures and lattice, and of those only rev-vdW-DF2 has dispersion. The cell keeps the untreated lattice, so a modified layer can be strained. Energies have no zero-point, thermal or spin–orbit terms, and none is a barrier. These values haven't been checked against measurements."}, {"for": ["3.0 per nm², or 2/3 for each (1×1) cell of the unreconstructed face", "4.5 per nm², or 1 for each (1×1) cell of the unreconstructed face", "6.0 per nm², or 4/3 for each (1×1) cell of the unreconstructed face", "9.1 per nm², or 2 for each (1×1) cell of the unreconstructed face", "13.6 per nm², or 3 for each (1×1) cell of the unreconstructed face"], "about": "r²SCAN+rVV10, on the lowest structures that a search on learned potentials and DFT's relaxations found. A mean or a change counts from the starting surface. RPBE, rev-vdW-DF2 and HSE06 are single points on the r²SCAN+rVV10 structures and lattice, and of those only rev-vdW-DF2 has dispersion. The cell keeps the untreated lattice, so a modified layer can be strained. Energies have no zero-point, thermal or spin–orbit terms, and none is a barrier. These values haven't been checked against measurements. A rebuilt layer's shift of levels depends on the structure that its search ended in, which all the methods share. In 76 such layers a second search moved it by a mean 22% (0.24 eV) in r²SCAN+rVV10, and by up to 2 eV, with a change of sign. It moved 78 plain overlayers' shifts by a mean 4%, and seven of those by 0.05 to 0.5 eV."}], "members": [{"member": "1.5 per nm², or 1/3 for each (1×1) cell of the unreconstructed face", "r²SCAN+rVV10": -0.33, "RPBE": -0.31, "rev-vdW-DF2": -0.32, "HSE06": -0.34}, {"member": "3.0 per nm², or 2/3 for each (1×1) cell of the unreconstructed face", "r²SCAN+rVV10": -0.74, "RPBE": -0.7, "rev-vdW-DF2": -0.72, "HSE06": -0.77}, {"member": "4.5 per nm², or 1 for each (1×1) cell of the unreconstructed face", "r²SCAN+rVV10": -0.9, "RPBE": -0.84, "rev-vdW-DF2": -0.88, "HSE06": -0.94}, {"member": "6.0 per nm², or 4/3 for each (1×1) cell of the unreconstructed face", "r²SCAN+rVV10": -1.07, "RPBE": -0.99, "rev-vdW-DF2": -1.05, "HSE06": -1.11}, {"member": "9.1 per nm², or 2 for each (1×1) cell of the unreconstructed face", "r²SCAN+rVV10": -1.39, "RPBE": -1.28, "rev-vdW-DF2": -1.37, "HSE06": -1.45}, {"member": "13.6 per nm², or 3 for each (1×1) cell of the unreconstructed face", "r²SCAN+rVV10": -1.71, "RPBE": -1.58, "rev-vdW-DF2": -1.68, "HSE06": -1.77}], "agreement": {"margin": 0.03, "all methods": {"on_each_member's_sign": {"agree": 6, "disagree": 0}, "on_each_pair's_order": {"agree": 15, "disagree": 0}}, "RPBE against r²SCAN+rVV10": {"on_each_member's_sign": {"agree": 6, "disagree": 0}, "on_each_pair's_order": {"agree": 15, "disagree": 0}, "mean_difference": 0.0733, "mean_absolute_difference_as_percent_of_the_mean_size": 7.2, "mean_absolute_difference_in_changes_between_members_as_percent_of_their_mean_size": 8.6}, "rev-vdW-DF2 against r²SCAN+rVV10": {"on_each_member's_sign": {"agree": 6, "disagree": 0}, "on_each_pair's_order": {"agree": 15, "disagree": 0}, "mean_difference": 0.02, "mean_absolute_difference_as_percent_of_the_mean_size": 2.0, "mean_absolute_difference_in_changes_between_members_as_percent_of_their_mean_size": 1.1}, "HSE06 against r²SCAN+rVV10": {"on_each_member's_sign": {"agree": 6, "disagree": 0}, "on_each_pair's_order": {"agree": 15, "disagree": 0}, "mean_difference": -0.04, "mean_absolute_difference_as_percent_of_the_mean_size": 3.9, "mean_absolute_difference_in_changes_between_members_as_percent_of_their_mean_size": 3.8}}}, {"quantity": "the energy to take off NH₃(g), in eV", "methods_and_checks": ["r²SCAN+rVV10. Each value is one local removal from the lowest structure that a search found, with ligands from within 5 Å. What stays behind was only relaxed, so a value is an upper bound, and can jump by several eV between members with the atom that was within reach and how well its hole heals. All the methods share those structures, so their agreement doesn't make such a jump a trend in etching. None has been checked against a measurement. RPBE, rev-vdW-DF2 and HSE06 are single points on the r²SCAN+rVV10 structures and lattice, and of those only rev-vdW-DF2 has dispersion. The cell keeps the untreated lattice, so a modified layer can be strained. Energies have no zero-point, thermal or spin–orbit terms, and none is a barrier."], "members": [{"member": "3.0 per nm², or 2/3 for each (1×1) cell of the unreconstructed face", "note": "Bonds cut: 2 Si–N and 2 Si–H. It had 1 of its 3 ligands, and took 2 from other atoms.", "r²SCAN+rVV10": 5.82, "RPBE": 4.29, "rev-vdW-DF2": 5.03, "HSE06": 5.49}, {"member": "4.5 per nm², or 1 for each (1×1) cell of the unreconstructed face", "note": "Bonds cut: 2 Si–N, 2 N–H and 1 Si–H. It had none of its 3 ligands, and took 3 from other atoms.", "r²SCAN+rVV10": 5.41, "RPBE": 4.09, "rev-vdW-DF2": 4.85, "HSE06": 5.18}, {"member": "6.0 per nm², or 4/3 for each (1×1) cell of the unreconstructed face", "note": "Bonds cut: 2 Si–N, 1 Si–H and 2 N–H. It had none of its 3 ligands, and took 3 from other atoms.", "r²SCAN+rVV10": 5.16, "RPBE": 3.86, "rev-vdW-DF2": 4.61, "HSE06": 4.91}, {"member": "9.1 per nm², or 2 for each (1×1) cell of the unreconstructed face", "note": "Bonds cut: 2 Si–N and 2 N–H. It had 1 of its 3 ligands, and took 2 from other atoms.", "r²SCAN+rVV10": 6.61, "RPBE": 5.27, "rev-vdW-DF2": 6.11, "HSE06": 6.4}, {"member": "13.6 per nm², or 3 for each (1×1) cell of the unreconstructed face", "note": "Bonds cut: none. It had 3 of its 3 ligands already.", "r²SCAN+rVV10": 0.39, "RPBE": 0.07, "rev-vdW-DF2": 0.38, "HSE06": 0.21}], "agreement": {"margin": 0.03, "all methods": {"on_each_member's_sign": {"agree": 5, "disagree": 0}, "on_each_pair's_order": {"agree": 10, "disagree": 0}}, "RPBE against r²SCAN+rVV10": {"on_each_member's_sign": {"agree": 5, "disagree": 0}, "on_each_pair's_order": {"agree": 10, "disagree": 0}, "mean_difference": -1.16, "mean_absolute_difference_as_percent_of_the_mean_size": 24.8, "mean_absolute_difference_in_changes_between_members_as_percent_of_their_mean_size": 18.8}, "rev-vdW-DF2 against r²SCAN+rVV10": {"on_each_member's_sign": {"agree": 5, "disagree": 0}, "on_each_pair's_order": {"agree": 10, "disagree": 0}, "mean_difference": -0.482, "mean_absolute_difference_as_percent_of_the_mean_size": 10.3, "mean_absolute_difference_in_changes_between_members_as_percent_of_their_mean_size": 12.4}, "HSE06 against r²SCAN+rVV10": {"on_each_member's_sign": {"agree": 5, "disagree": 0}, "on_each_pair's_order": {"agree": 10, "disagree": 0}, "mean_difference": -0.24, "mean_absolute_difference_as_percent_of_the_mean_size": 5.1, "mean_absolute_difference_in_changes_between_members_as_percent_of_their_mean_size": 2.6}}}]}